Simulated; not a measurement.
{"formula": "KBa4As3O", "space_group": "I4/mcm", "property": "Bader charges", "method": {"name": "r²SCAN+rVV10, with Bader's analysis of the density", "program": "our DFT code", "known_error": "In our tests on over 100 crystals, our DFT code's and VASP's mean charges of an element differed by 0.01 e in the median, and by about 0.3 e at most, in perchlorates, where our DFT code's match a calculation with all the electrons."}, "notes": ["Sites are numbered by element in the order of the structure's list, and are given only where an element's atoms differ by 0.05 e or more.", "A Bader charge is not an oxidation state: in a salt it's usually smaller, and in an alloy it also counts how the atoms share the space.", "Our own script averages the atoms' charges, and gives any maximum of the density on a bond between two like atoms of a non-metal or metalloid to those atoms.", "The remaining notes are on the crystal's structure and ground state.", "The gap in r²SCAN+rVV10 is typically 20 to 30% too narrow, by our tests."], "structure": {"cell": {"a": 8.364, "c": 15.903}, "sites": [["K", "4c", 0, 0, 0], ["Ba", "16l", 0.1665, 0.6665, 0.1508], ["As", "4a", 0, 0, 0.25], ["As", "8h", 0.3935, 0.8935, 0], ["O", "4b", 0, 0.5, 0.25]], "relaxed_in": "r²SCAN+rVV10", "starting_structure": "a guess, made by putting other elements into another crystal's structure, and relaxing or resizing it with learned potentials"}, "values": {"mean_charges_e": {"K": 0.72, "Ba": 1.31, "As": -1.51, "O": -1.44}, "charges_of_unlike_sites_e": {"As1": -1.91, "As2": -1.31}, "mean_basin_volumes_Å3": {"K": 21.8, "Ba": 28.8, "As": 41.0, "O": 18.3}}, "ground_state": {"method": "r²SCAN+rVV10", "program": "our DFT code", "energy_above_hull_meV_per_atom": 0, "magnetic_order": "none"}, "run_times": {"this_property": ["Our DFT code, r²SCAN+rVV10 single point with Bader charges (18 atoms, 75 k-points): 61 s on 4 vCPUs (Intel Xeon)."]}}